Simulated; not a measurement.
{"formula": "Mg3WRh4", "space_group": "I4/mmm", "property": "Bader charges", "method": {"name": "r²SCAN, with Bader's analysis of the density", "program": "our DFT code", "known_error": "In our tests on over 100 crystals, our DFT code's and VASP's mean charges of an element differed by 0.01 e in the median, and by about 0.3 e at most, in perchlorates, where our DFT code's match a calculation with all the electrons."}, "notes": ["A Bader charge is not an oxidation state: in a salt it's usually smaller, and in an alloy it also counts how the atoms share the space.", "Our own script averages the atoms' charges, and gives any maximum of the density on a bond between two like atoms of a non-metal or metalloid to those atoms.", "Electrons between the atoms, as in an electride, count as an atom's unless the density has a maximum there.", "The values leave out spin–orbit coupling."], "structure": {"cell": {"a": 4.356, "c": 12.404}, "sites": [["Mg", "2a", 0, 0, 0], ["Mg", "4e", 0, 0, 0.2472], ["W", "2b", 0, 0, 0.5], ["Rh", "8g", 0, 0.5, 0.1194]], "relaxed_in": "r²SCAN", "starting_structure": "a guess, made by putting other elements into another crystal's structure, and relaxing or resizing it with learned potentials"}, "values": {"mean_charges_e": {"Mg": 1.59, "W": 0.85, "Rh": -1.41}, "mean_basin_volumes_Å3": {"Mg": 5.0, "W": 14.9, "Rh": 21.9}}, "ground_state": {"method": "r²SCAN", "program": "our DFT code", "energy_above_hull_meV_per_atom": 9, "magnetic_order": "none"}, "run_times": {"this_property": ["Our DFT code, r²SCAN single point with Bader charges (8 atoms, 800 k-points): 31 s on 4 vCPUs (AMD EPYC)."]}}